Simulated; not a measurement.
{"formula": "RbAu2F7", "space_group": "C2/c", "property": "orbital make-up of the electronic states", "method": {"name": "r²SCAN, with Löwdin's projections of the states", "program": "our DFT code", "known_error": "In our tests on 61 crystals, our DFT code and VASP agreed within 0.05 eV on a centre and 1 point on a share nine times in ten, but another choice of orbitals often changes a share by 10 to 60% of itself, and typically moves a centre by 0.1 eV, or by 0.3 for an early metal's d and 0.7 for a metal's p."}, "notes": ["Our DFT code projects the states on free atoms' orbitals, made orthogonal by Löwdin's method, and our own script averages over energy, so counts and shares are approximate.", "A shell's centre is the mean energy of the middle 80% of its filled states, over all its element's atoms, and its marks are the means around their 10% and 90% points. Its count includes its share of the bonds, so a formally empty shell has one too.", "What a shell has below the lowest energy that is counted, as in the 2s bands of N, O and F, is left out, so its count can be short.", "Energies are from the valence-band top, and states are counted down to −12 eV, or −17 for Rb 4p. A shell may have gaps between its marks, so its centre is a mean and needn't be a level. Weight in a distant band can pull a mark far out, and the centre too.", "The shares of the highest filled and the lowest empty state are means over any states that are degenerate with them. Those within 0.3 eV can differ, since a flatter band nearby can outweigh that state.", "The rest of the states lies in shells that aren't named, such as most elements' outer s, or in no orbital, as between the atoms. Most metals' empty p shells aren't projected on, so their neighbours' counts and shares take in part of that weight.", "These states are calculated without spin–orbit coupling, which would split Au 5d and Rb 4p.", "The remaining notes are on the crystal's structure and ground state.", "In our tests on compounds of Rh, Ir, Pd, Pt or Au with oxygen or a halogen, the gap in r²SCAN was typically 30 to 50% narrower than HSE06's, which may itself be too wide.", "With spin–orbit coupling a gap in r²SCAN is usually too narrow, so it needn't be nearer the real one than the gap without."], "structure": {"cell": {"a": 11.186, "b": 10.187, "c": 7.46, "beta": 124.69}, "sites": [["Rb", "4e", 0, 0.1895, 0.25], ["Au", "8f", 0.1876, 0.3962, 0.8476], ["F", "4e", 0, 0.693, 0.25], ["F", "8f", 0.1292, 0.0296, 0.055], ["F", "8f", 0.1389, 0.4522, 0.4475], ["F", "8f", 0.2375, 0.2432, 0.7499]], "relaxed_in": "r²SCAN", "starting_structure": "a guess, made by putting other elements into another crystal's structure, and relaxing or resizing it with learned potentials"}, "values": {"filled_shells": {"Rb 4p": {"electrons_per_atom": 6.0, "centre_eV": -7.34, "lower_mark_eV": -7.4, "upper_mark_eV": -7.0}, "Au 5d": {"electrons_per_atom": 8.6, "centre_eV": -2.85, "lower_mark_eV": -5.9, "upper_mark_eV": -0.4}, "F 2p": {"electrons_per_atom": 5.6, "centre_eV": -2.84, "lower_mark_eV": -5.7, "upper_mark_eV": -0.6}}, "shares_within_0.3_eV_of_the_valence_band_top_percent": {"F 2p": 55, "Au 5d": 43, "the rest": 2}, "shares_within_0.3_eV_of_the_conduction_band_bottom_percent": {"Au 5d": 49, "F 2p": 44, "the rest": 6}, "shares_of_the_highest_filled_state_percent": {"F 2p": 53, "Au 5d": 44, "the rest": 3}, "shares_of_the_lowest_empty_state_percent": {"Au 5d": 50, "F 2p": 42, "the rest": 7}}, "ground_state": {"method": "r²SCAN", "program": "our DFT code", "energy_above_hull_meV_per_atom": 2, "magnetic_order": "none"}, "notes_on_the_results": {"notes": ["The highest energy at which Rb 4p holds most of the states is −7.11 eV, and the next band begins 0.90 eV above that."]}, "run_times": {"this_property": ["Our DFT code, r²SCAN single point with density of states (20 atoms, 4×4×4 k-mesh, 576-point k-mesh for the density of states): 61 s on 16 vCPUs (Intel Xeon)."]}}